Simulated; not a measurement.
{"series": "Vacancies, alone or with a guest, diffusing along the coincidence interface of Al3Sc(111) with hcp Co(0001)", "what_changes": "the moving element", "about": "These values are gathered from the members' own records, and the series may have further members that aren't given here. A pair of members is compared in the methods that have both. The methods disagree on it if two put it in opposite orders, each by more than any stated margin, and it's otherwise too close to tell if one is within that margin. Signs are counted likewise. A percentage is null where the mean size is within the margin. Agreement between methods doesn't show that they're right.", "quantities": [{"quantity": "migration barrier in the easiest direction, in eV", "methods_and_checks": ["Each migration barrier counts from the lowest state in its own cell, so an interface that binds the mover can have a higher one than the crystal and still carry more. A migration barrier leaves out the cost of forming the defect. Antisites weren't sought beside a guest, while one of the host's own defects stands for any small group that was found with that atom less or more. Guests weren't tried inside the liner or cap. This sort missed its lab check, of activation energies along wires' interfaces. Differences between liners or caps were off by 0.39 eV, or 128% of their measured size. Real liners and caps are often amorphous, and ours are crystals."], "members": [{"member": "the Al vacancy"}, {"member": "S in place of Al, with one Al vacancy"}, {"member": "Cl in place of Al, with one Al vacancy"}, {"member": "the Sc vacancy"}]}, {"quantity": "segregation energy of the lowest state, in eV (negative where it's bound)", "methods_and_checks": ["Each migration barrier counts from the lowest state in its own cell, so an interface that binds the mover can have a higher one than the crystal and still carry more. A migration barrier leaves out the cost of forming the defect. Antisites weren't sought beside a guest, while one of the host's own defects stands for any small group that was found with that atom less or more. Guests weren't tried inside the liner or cap. This sort missed its lab check, of activation energies along wires' interfaces. Differences between liners or caps were off by 0.39 eV, or 128% of their measured size. Real liners and caps are often amorphous, and ours are crystals. "], "members": [{"member": "the Al vacancy"}, {"member": "S in place of Al, with one Al vacancy"}, {"member": "Cl in place of Al, with one Al vacancy"}, {"member": "the Sc vacancy"}]}, {"quantity": "migration barrier in the easiest direction less the perfect crystal's, in eV", "methods_and_checks": ["Each migration barrier counts from the lowest state in its own cell, so an interface that binds the mover can have a higher one than the crystal and still carry more. A migration barrier leaves out the cost of forming the defect. Antisites weren't sought beside a guest, while one of the host's own defects stands for any small group that was found with that atom less or more. Guests weren't tried inside the liner or cap. This sort missed its lab check, of activation energies along wires' interfaces. Differences between liners or caps were off by 0.39 eV, or 128% of their measured size. Real liners and caps are often amorphous, and ours are crystals."], "members": [{"member": "the Al vacancy"}, {"member": "S in place of Al, with one Al vacancy"}, {"member": "Cl in place of Al, with one Al vacancy"}, {"member": "the Sc vacancy"}]}, {"quantity": "activation energy of that mover's dilute flux in the easiest direction less the perfect crystal's, in eV (with the segregation energy counted)", "methods_and_checks": ["Each migration barrier counts from the lowest state in its own cell, so an interface that binds the mover can have a higher one than the crystal and still carry more. A migration barrier leaves out the cost of forming the defect. Antisites weren't sought beside a guest, while one of the host's own defects stands for any small group that was found with that atom less or more. Guests weren't tried inside the liner or cap. This sort missed its lab check, of activation energies along wires' interfaces. Differences between liners or caps were off by 0.39 eV, or 128% of their measured size. Real liners and caps are often amorphous, and ours are crystals. "], "members": [{"member": "the Al vacancy"}, {"member": "S in place of Al, with one Al vacancy"}, {"member": "Cl in place of Al, with one Al vacancy"}, {"member": "the Sc vacancy"}]}]}